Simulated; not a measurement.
{"material": "C2/c Ta₂O₅(100) on P-43m Cu₃VS₄(110)", "family": "junctions of semiconductors and insulators", "design": {"substrate": "Cu3VS4", "film": "Ta2O5", "fit": 1}, "method": "One abrupt interface between two stoichiometric slabs in vacuum, at 0 K, with the film strained to the substrate. Indices are on the axes of each space group's standard setting. Each crystal was relaxed beforehand in r²SCAN+rVV10 in VASP. The learned potential PET-MAD ranked its faces and endings, and with D3 chose the arrangement, and but for magnetic metals and some other magnets set the film's thinning and inner displacements and each slab's far face, which DFT holds as they are. r²SCAN+rVV10 in our DFT code (PAW, 480 eV, dipole correction) relaxed up to 6 Å on each side of the interface, and the same atoms of each slab alone, for up to three pairs of endings. The values are those of the pair with the highest work of separation less the cost of its two cuts, which is the potential's less what the bare slabs gain in DFT. Band edges are those of the unstrained bulk crystals in HSE06, plus any spin–orbit shift from r²SCAN in VASP, lined up by the atoms' potentials in each slab's middle, and followed to the interface along any field there.", "check_against_measurements": {"summary": "The valence offsets were compared with published measurements on 103 pairs, whatever face was measured, and the conduction offsets on 40, many of them derived from measured gaps. They were 0.91 and 0.93 eV off (root mean square). Half of the valence offsets were within 0.38 eV, but 19 missed by over 1 eV, and the worst by 3.9 eV. Sorted afterwards, those with a face that is said to be made neutral by a partly filled plane, or with a warning of a field, did no better than predicting no change, and those with a gap of over 6 eV were about 1.2 eV off. The work and the dipole are unchecked. About a fifth of the library was added after this comparison: most of its magnets, ordered alloys and semimetals, every crystal of over 24 atoms, and those with Pr, Nd or a noble gas.", "properties": {"valence offset": {"bar": "missed, with a mean error in a change of 0.92 eV, against a bar of 0.35 and 1.76 for predicting no change", "least_change_taken_as_resolved": "0.95 eV"}, "conduction offset": {"bar": "missed, with a mean error in a change of 0.70 eV, against a bar of 0.35 and 1.42 for predicting no change", "least_change_taken_as_resolved": "0.95 eV"}}}, "known_limit": "Our DFT code often warns that a k-mesh, which is shifted off Γ, lacks the crystal's symmetry. For 107 bulk crystals with that warning, the HSE06 gaps were within 0.1 eV of VASP's. Its effect on the slabs is untested.", "warnings": ["This is the B form of Ta₂O₅, which is made under pressure, and not the form of usual films.", "Nothing tests how far the two crystals would react in time, or whether this interface could be grown. Other faces, endings or oxygen contents can give very different values."], "caution": "Some of these results are doubtful; see the notes after them.", "substrate": {"formula": "Cu3VS4", "space_group": "P-43m", "lattice_lengths_A": [5.342, 5.342, 5.342], "face": "(110)", "cells_in_the_ending": 1, "outer_planes_before_relaxing": "CuS, CuVS₂ at 1.9 Å (the cut goes through a plane of Cu₂S₂, and leaves it partly filled, with CuS)", "on_the_relaxed_bare_face": "each element's outermost atom lies at a depth of 0.0 Å for S, 0.3 Å for Cu and 1.8 Å for V", "hse06_gap_eV": 2.0, "r2scan_rvv10_gap_without_spin_orbit_coupling_eV": 1.19, "spin_orbit_coupling_included": true, "bare_ionisation_energy_eV": 5.3, "bare_electron_affinity_eV": 3.29}, "film": {"formula": "Ta2O5", "space_group": "C2/c", "lattice_lengths_A": [12.798, 4.838, 5.511], "face": "(100)", "cells_in_the_ending": 1, "outer_planes_before_relaxing": "O₂, Ta₂ at 0.8 Å, O₂ at 1.2 Å, O₂ at 2.5 Å", "on_the_relaxed_bare_face": "each element's outermost atom lies at a depth of 0.0 Å for O and 0.9 Å for Ta", "note": "The lattice lengths are the unstrained crystal's, and the bare levels the strained film's.", "hse06_gap_eV": 4.69, "r2scan_rvv10_gap_without_spin_orbit_coupling_eV": 3.68, "spin_orbit_coupling_included": true, "bare_ionisation_energy_eV": 8.84, "bare_electron_affinity_eV": 4.15}, "fit": "3 cells of Ta₂O₅(100) on 2 of Cu₃VS₄(110), with [001] along [001], in 80.7 Å² and 222 atoms; the film is strained by +4.1% and −3.1% in the plane and −0.2% along its normal", "values": {"valence_offset_eV": -3.64, "conduction_offset_eV": -0.96, "work_of_separation_J_per_m2": 0.63, "shortest_distance_across_A": 1.9, "interface_dipole_eV": -0.1, "alignment": "staggered (type II), with the lower conduction edge in Ta₂O₅ and the higher valence edge in Cu₃VS₄"}, "standard_errors": {}, "definitions": {"valence_offset_eV": "The film's valence edge less the substrate's.", "conduction_offset_eV": "The film's conduction edge less the substrate's.", "work_of_separation_J_per_m2": "The energy to part the interface into two relaxed slabs, with the film still strained.", "shortest_distance_across_A": "The shortest distance between an atom of the substrate and one of the film.", "interface_dipole_eV": "How far joining raises the film's levels against the substrate's, from where a common vacuum level puts them."}, "search": ["the learned potential PET-MAD, with D3's dispersion, relaxed 32 placings, and has a work of separation of 0.68 J/m² for this one", "Cu₃VS₄ ends, before relaxing and in one cell of its face, in CuS, CuVS₂ at 1.9 Å (the cut goes through a plane of Cu₂S₂, and leaves it partly filled, with CuS)", "Ta₂O₅ ends, before relaxing and in one cell of its face, in O₂, Ta₂ at 0.8 Å, O₂ at 1.2 Å, O₂ at 2.5 Å"], "other_endings": [], "bonding": "shortest distance across 1.90 Å (O–Cu, the film's atom first); contacts within 1.17 times their covalent radii and 0.7 Å of both atoms' shortest: O–Cu 2.5 per nm² at 1.90–1.96 Å, Ta–S 1.2 per nm² at 2.65 Å", "structure": {"cell_A": [[5.342, 0.0, 0.0], [0.0, 15.11, 0.0], [0.0, 0.0, 56.0]], "symbols": "Cu S Cu V S S S Cu Cu S Cu V S S S Cu Cu S Cu V S S S Cu Cu S Cu V S S S Cu Cu S Cu V S S S Cu Cu S Cu V S S S Cu Cu S Cu V S S S Cu Cu S Cu V S S S Cu Cu S Cu V S S S Cu Cu S Cu V S S S Cu Cu S Cu V S S S Cu Cu S Cu V S S S Cu O O Ta Ta O O O O O O Ta Ta O O O O Ta Ta O O O O O O Ta Ta O O O O Ta Ta O O O O O O Ta Ta O O O O Ta Ta O O O O O O Ta Ta O O O O Ta Ta O O O O O O Ta Ta O O O O Ta Ta O O O O O O Ta Ta O O O O Ta Ta O O O O O O Ta Ta O O O O Ta Ta O O O O O O Ta Ta O O O O Ta Ta O O O O O O Ta Ta O O", "substrate_atoms": 96, "positions_from_the_learned_potential_A": [[2.9, 1.99, 7.35], [3.96, 0.12, 6.98], [5.34, 0.02, 8.8], [2.67, 15.09, 8.79], [1.36, 1.86, 8.88], [1.43, 5.79, 8.76], [3.94, 15.08, 10.6], [2.63, 5.66, 10.68], [2.69, 1.87, 10.72], [3.94, 3.78, 10.8], [0.0, 3.78, 12.6], [2.67, 3.78, 12.6], [1.4, 5.58, 12.6], [1.4, 1.98, 12.6], [3.95, 3.78, 14.4], [2.67, 1.89, 14.49], [2.67, 5.67, 14.49], [3.95, 0.0, 14.58], [0.0, 0.0, 16.38], [2.67, 0.0, 16.38], [1.4, 1.8, 16.38], [1.4, 5.75, 16.38], [3.95, 0.0, 18.18], [2.67, 5.67, 18.27], [2.67, 1.89, 18.27], [3.95, 3.78, 18.35], [0.0, 3.78, 20.15], [2.67, 3.78, 20.15], [1.4, 5.58, 20.15], [1.4, 1.98, 20.15], [3.95, 3.78, 21.96], [2.67, 1.89, 22.04], [2.67, 5.67, 22.04], [3.95, 0.0, 22.13], [5.34, 15.04, 23.91], [2.65, 15.09, 23.9], [1.34, 1.76, 23.83], [1.41, 5.8, 23.98], [3.94, 0.03, 25.68], [2.66, 5.7, 25.92], [2.69, 1.94, 25.6], [3.94, 3.81, 25.77], [0.01, 3.65, 27.58], [2.68, 3.55, 27.56], [1.46, 5.41, 27.89], [1.37, 1.86, 27.42], [3.92, 3.1, 29.24], [2.46, 4.76, 29.74], [2.9, 9.54, 7.35], [3.96, 7.68, 6.98], [5.34, 7.58, 8.8], [2.67, 7.54, 8.79], [1.36, 9.42, 8.88], [1.43, 13.35, 8.76], [3.94, 7.52, 10.6], [2.63, 13.21, 10.68], [2.69, 9.42, 10.72], [3.94, 11.33, 10.8], [0.0, 11.33, 12.6], [2.67, 11.33, 12.6], [1.4, 13.13, 12.6], [1.4, 9.53, 12.6], [3.95, 11.33, 14.4], [2.67, 9.44, 14.49], [2.67, 13.22, 14.49], [3.95, 7.55, 14.58], [0.0, 7.55, 16.38], [2.67, 7.55, 16.38], [1.4, 9.36, 16.38], [1.4, 13.31, 16.38], [3.95, 7.55, 18.18], [2.67, 13.22, 18.27], [2.67, 9.44, 18.27], [3.95, 11.33, 18.35], [0.0, 11.33, 20.15], [2.67, 11.33, 20.15], [1.4, 13.13, 20.15], [1.4, 9.53, 20.15], [3.95, 11.33, 21.96], [2.67, 9.44, 22.04], [2.67, 13.22, 22.04], [3.95, 7.55, 22.13], [0.0, 7.59, 23.96], [2.68, 7.59, 23.97], [1.42, 9.39, 23.98], [1.41, 13.26, 23.94], [3.93, 7.61, 25.78], [2.69, 13.26, 25.83], [2.65, 9.52, 25.95], [3.98, 11.4, 26.02], [0.07, 11.5, 27.8], [2.72, 11.51, 27.84], [1.44, 13.33, 27.74], [1.51, 9.74, 27.92], [4.03, 11.74, 29.57], [2.71, 13.55, 29.58], [2.19, 4.84, 49.02], [4.85, 9.55, 49.01], [0.71, 5.83, 48.27], [3.38, 8.56, 48.26], [4.54, 7.03, 48.37], [1.87, 7.36, 48.37], [3.46, 9.09, 46.45], [0.79, 5.29, 46.45], [0.02, 7.5, 45.09], [2.69, 6.88, 45.08], [3.84, 8.45, 44.7], [1.17, 5.93, 44.7], [2.06, 9.34, 43.93], [4.74, 5.04, 43.92], [3.72, 7.56, 42.78], [1.04, 6.82, 42.79], [1.94, 8.45, 42.0], [4.62, 5.95, 42.0], [0.44, 9.42, 41.62], [3.11, 4.97, 41.62], [5.01, 6.63, 40.26], [2.31, 7.75, 40.26], [1.53, 4.96, 38.9], [4.2, 9.42, 38.9], [0.03, 5.93, 38.52], [2.69, 8.42, 38.52], [3.6, 6.82, 37.74], [0.93, 7.56, 37.73], [5.24, 5.03, 36.59], [2.58, 9.34, 36.6], [3.44, 5.93, 35.86], [0.78, 8.45, 35.85], [1.93, 6.87, 35.44], [4.61, 7.5, 35.43], [1.29, 9.13, 34.13], [3.81, 5.27, 34.1], [2.8, 7.35, 31.97], [0.16, 7.04, 32.55], [1.32, 8.59, 32.34], [4.0, 5.92, 32.35], [5.18, 9.48, 31.6], [2.48, 4.76, 31.62], [2.19, 9.88, 49.02], [4.85, 14.59, 49.01], [0.71, 10.86, 48.27], [3.38, 13.6, 48.26], [4.54, 12.07, 48.37], [1.87, 12.39, 48.37], [3.46, 14.13, 46.45], [0.79, 10.33, 46.45], [0.02, 12.54, 45.09], [2.69, 11.92, 45.08], [3.84, 13.49, 44.7], [1.17, 10.96, 44.7], [2.06, 14.37, 43.93], [4.74, 10.07, 43.92], [3.72, 12.6, 42.78], [1.04, 11.86, 42.79], [1.94, 13.49, 42.0], [4.62, 10.99, 42.0], [0.44, 14.45, 41.62], [3.11, 10.0, 41.62], [5.01, 11.66, 40.26], [2.31, 12.79, 40.26], [1.53, 10.0, 38.9], [4.2, 14.45, 38.9], [0.03, 10.96, 38.52], [2.69, 13.46, 38.52], [3.6, 11.86, 37.74], [0.93, 12.59, 37.73], [5.25, 10.08, 36.59], [2.58, 14.38, 36.58], [3.46, 10.95, 35.81], [0.79, 13.47, 35.84], [1.95, 11.92, 35.42], [4.61, 12.54, 35.45], [1.14, 14.18, 34.08], [3.94, 10.34, 34.06], [2.88, 12.47, 32.53], [0.24, 12.08, 32.13], [1.3, 13.57, 32.31], [3.97, 10.91, 32.24], [5.23, 14.72, 31.58], [2.48, 9.94, 31.62], [2.19, 14.91, 49.02], [4.85, 4.52, 49.01], [0.71, 0.79, 48.27], [3.38, 3.52, 48.26], [4.54, 2.0, 48.37], [1.87, 2.32, 48.37], [3.46, 4.05, 46.45], [0.79, 0.26, 46.45], [0.02, 2.46, 45.09], [2.69, 1.84, 45.08], [3.84, 3.42, 44.7], [1.17, 0.89, 44.7], [2.06, 4.3, 43.93], [4.74, 0.0, 43.92], [3.72, 2.52, 42.78], [1.04, 1.79, 42.79], [1.94, 3.41, 42.0], [4.62, 0.92, 42.0], [0.44, 4.38, 41.62], [3.11, 15.04, 41.62], [5.01, 1.59, 40.26], [2.31, 2.71, 40.26], [1.53, 15.03, 38.9], [4.2, 4.38, 38.9], [0.03, 0.89, 38.52], [2.69, 3.39, 38.52], [3.6, 1.78, 37.74], [0.93, 2.52, 37.73], [5.24, 0.01, 36.57], [2.57, 4.3, 36.59], [3.46, 0.87, 35.81], [0.78, 3.4, 35.86], [1.95, 1.85, 35.45], [4.62, 2.44, 35.42], [1.16, 4.03, 34.07], [3.72, 0.26, 33.98], [2.37, 2.07, 32.04], [5.06, 2.2, 32.25], [1.14, 3.5, 32.3], [3.83, 0.76, 32.18], [5.17, 4.69, 31.47], [2.56, 14.66, 31.16]], "relaxed_positions_A": [[2.9, 1.99, 7.35], [3.96, 0.12, 6.98], [5.34, 0.02, 8.8], [2.67, 15.09, 8.79], [1.36, 1.86, 8.88], [1.43, 5.79, 8.76], [3.94, 15.08, 10.6], [2.63, 5.66, 10.68], [2.69, 1.87, 10.72], [3.94, 3.78, 10.8], [0.0, 3.78, 12.6], [2.67, 3.78, 12.6], [1.4, 5.58, 12.6], [1.4, 1.98, 12.6], [3.95, 3.78, 14.4], [2.67, 1.89, 14.49], [2.67, 5.67, 14.49], [3.95, 0.0, 14.58], [0.0, 0.0, 16.38], [2.67, 0.0, 16.38], [1.4, 1.8, 16.38], [1.4, 5.75, 16.38], [3.95, 0.0, 18.18], [2.67, 5.67, 18.27], [2.67, 1.89, 18.27], [3.95, 3.78, 18.35], [0.0, 3.78, 20.15], [2.67, 3.78, 20.15], [1.4, 5.58, 20.15], [1.4, 1.98, 20.15], [3.95, 3.78, 21.96], [2.67, 1.89, 22.04], [2.67, 5.67, 22.04], [3.95, 0.0, 22.13], [5.34, 15.04, 23.91], [2.66, 15.08, 23.9], [1.35, 1.76, 23.84], [1.41, 5.78, 23.98], [3.96, 0.01, 25.68], [2.67, 5.67, 25.93], [2.69, 1.9, 25.61], [3.95, 3.77, 25.81], [-0.0, 3.58, 27.61], [2.66, 3.49, 27.59], [1.45, 5.36, 27.91], [1.35, 1.8, 27.42], [3.91, 3.0, 29.29], [2.53, 4.73, 29.72], [2.9, 9.54, 7.35], [3.96, 7.68, 6.98], [5.34, 7.58, 8.8], [2.67, 7.54, 8.79], [1.36, 9.42, 8.88], [1.43, 13.35, 8.76], [3.94, 7.52, 10.6], [2.63, 13.21, 10.68], [2.69, 9.42, 10.72], [3.94, 11.33, 10.8], [0.0, 11.33, 12.6], [2.67, 11.33, 12.6], [1.4, 13.13, 12.6], [1.4, 9.53, 12.6], [3.95, 11.33, 14.4], [2.67, 9.44, 14.49], [2.67, 13.22, 14.49], [3.95, 7.55, 14.58], [0.0, 7.55, 16.38], [2.67, 7.55, 16.38], [1.4, 9.36, 16.38], [1.4, 13.31, 16.38], [3.95, 7.55, 18.18], [2.67, 13.22, 18.27], [2.67, 9.44, 18.27], [3.95, 11.33, 18.35], [0.0, 11.33, 20.15], [2.67, 11.33, 20.15], [1.4, 13.13, 20.15], [1.4, 9.53, 20.15], [3.95, 11.33, 21.96], [2.67, 9.44, 22.04], [2.67, 13.22, 22.04], [3.95, 7.55, 22.13], [0.0, 7.58, 23.96], [2.68, 7.57, 23.97], [1.42, 9.38, 23.99], [1.41, 13.26, 23.94], [3.94, 7.58, 25.79], [2.69, 13.24, 25.82], [2.65, 9.49, 25.96], [3.97, 11.38, 26.03], [0.05, 11.47, 27.8], [2.71, 11.5, 27.84], [1.42, 13.32, 27.72], [1.5, 9.73, 27.93], [4.03, 11.82, 29.6], [2.69, 13.6, 29.52], [2.17, 4.89, 48.97], [4.84, 9.6, 48.97], [0.7, 5.88, 48.22], [3.37, 8.61, 48.22], [4.53, 7.08, 48.32], [1.86, 7.41, 48.32], [3.45, 9.14, 46.4], [0.78, 5.34, 46.4], [0.01, 7.55, 45.04], [2.68, 6.93, 45.03], [3.83, 8.51, 44.65], [1.16, 5.98, 44.66], [2.05, 9.39, 43.88], [4.73, 5.09, 43.87], [3.71, 7.61, 42.74], [1.03, 6.87, 42.74], [1.93, 8.5, 41.96], [4.61, 6.0, 41.95], [0.42, 9.47, 41.57], [3.1, 5.02, 41.58], [5.0, 6.68, 40.21], [2.3, 7.8, 40.22], [1.52, 5.01, 38.86], [4.19, 9.47, 38.85], [0.02, 5.98, 38.47], [2.68, 8.47, 38.47], [3.59, 6.87, 37.69], [0.92, 7.61, 37.68], [5.25, 5.09, 36.55], [2.58, 9.38, 36.55], [3.46, 5.98, 35.8], [0.81, 8.51, 35.78], [1.95, 6.93, 35.4], [4.63, 7.55, 35.4], [1.28, 9.2, 34.08], [3.8, 5.32, 34.04], [2.77, 7.41, 31.93], [0.12, 7.13, 32.56], [1.3, 8.66, 32.28], [3.99, 5.98, 32.29], [5.16, 9.54, 31.54], [2.49, 4.8, 31.61], [2.17, 9.93, 48.97], [4.84, 14.64, 48.97], [0.7, 10.91, 48.22], [3.37, 13.65, 48.22], [4.53, 12.12, 48.32], [1.86, 12.44, 48.32], [3.45, 14.18, 46.4], [0.78, 10.38, 46.4], [0.01, 12.59, 45.04], [2.68, 11.97, 45.03], [3.83, 13.54, 44.65], [1.16, 11.01, 44.66], [2.05, 14.42, 43.88], [4.73, 10.13, 43.87], [3.71, 12.65, 42.74], [1.03, 11.91, 42.74], [1.93, 13.54, 41.96], [4.61, 11.04, 41.95], [0.42, 14.5, 41.57], [3.1, 10.05, 41.58], [5.0, 11.71, 40.21], [2.3, 12.84, 40.22], [1.52, 10.05, 38.86], [4.19, 14.5, 38.85], [0.02, 11.02, 38.47], [2.68, 13.51, 38.47], [3.59, 11.91, 37.69], [0.92, 12.64, 37.68], [5.25, 10.14, 36.54], [2.58, 14.42, 36.54], [3.49, 10.99, 35.71], [0.81, 13.53, 35.77], [1.96, 11.97, 35.37], [4.62, 12.59, 35.4], [1.14, 14.25, 34.04], [3.92, 10.4, 33.99], [2.89, 12.54, 32.53], [0.25, 12.14, 32.11], [1.31, 13.65, 32.26], [3.97, 11.0, 32.12], [5.24, 14.79, 31.55], [2.45, 10.03, 31.57], [2.17, 14.96, 48.97], [4.84, 4.57, 48.97], [0.7, 0.84, 48.22], [3.37, 3.57, 48.22], [4.53, 2.05, 48.32], [1.86, 2.37, 48.32], [3.45, 4.1, 46.4], [0.78, 0.31, 46.4], [0.01, 2.51, 45.04], [2.68, 1.89, 45.03], [3.83, 3.47, 44.65], [1.16, 0.94, 44.66], [2.05, 4.35, 43.88], [4.73, 0.05, 43.87], [3.71, 2.58, 42.74], [1.03, 1.84, 42.74], [1.93, 3.47, 41.96], [4.61, 0.97, 41.95], [0.42, 4.43, 41.57], [3.1, 15.09, 41.58], [5.0, 1.64, 40.21], [2.3, 2.76, 40.22], [1.52, 15.08, 38.86], [4.19, 4.43, 38.85], [0.02, 0.94, 38.47], [2.68, 3.44, 38.47], [3.59, 1.83, 37.69], [0.92, 2.57, 37.68], [5.24, 0.06, 36.53], [2.57, 4.34, 36.55], [3.48, 0.91, 35.73], [0.8, 3.45, 35.8], [1.97, 1.9, 35.4], [4.63, 2.49, 35.38], [1.15, 4.12, 34.04], [3.73, 0.32, 33.93], [2.34, 2.11, 32.09], [5.03, 2.28, 32.25], [1.13, 3.57, 32.25], [3.83, 0.84, 32.11], [5.17, 4.77, 31.43], [2.57, 14.72, 31.12]], "largest_force_eV_per_A": 0.054}, "notes_on_the_results": {"warnings": ["Cu₃VS₄'s bare levels, and so the dipole, are those of its partly filled plane, and may be far from a real surface's. So may the line-up, where the crystals hardly bond."]}, "run_times": ["structure search with the learned potential PET-MAD and D3 (222 atoms): 425 s on 16 vCPUs (AMD EPYC).", "r²SCAN+rVV10 potentials and edges of a bulk crystal in our DFT code, 2 runs (8 to 14 atoms): 8 to 9 s each on 16 vCPUs (AMD EPYC, Intel Xeon).", "HSE06 band edges of a bulk crystal in our DFT code, 2 runs (8 to 14 atoms): 10 to 13 s each on 16 vCPUs (AMD EPYC).", "r²SCAN+rVV10 relaxation of a slab in our DFT code, 3 runs (96 to 222 atoms): 88 to 2,981 s each on 16 vCPUs (AMD EPYC, Intel Xeon).", "r²SCAN+rVV10 single point of a slab in our DFT code, 3 runs (96 to 222 atoms): 50 to 374 s each on 16 vCPUs (AMD EPYC, Intel Xeon)."]}